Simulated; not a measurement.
{"property": "nucleation of a metal on a surface: a small cluster, flat against heaped", "metal": "Cu", "atoms": 3, "substrate": "bare AlN(10-10)", "series": ["Cu clusters on bare AlN(10-10), by the number of atoms", "Clusters of 3 atoms on bare AlN(10-10), by the metal", "Clusters of 3 Cu atoms, by the substrate"], "slab": "The slab was cut from the bulk crystal, with 4 bilayers and a bare, relaxed back. The lowest 2 are held. Its cell has 96 atoms.", "method": "Plane-wave PAW DFT, with a dipole correction, a 2×2 k-mesh and 0.03 eV of Gaussian smearing, from which the energies are extrapolated to none. r²SCAN+rVV10 (cutoff 510 eV) chose the structures. PBEsol (510 eV) and rev-vdW-DF2 (510 eV) relaxed those again wherever they give a value, with no wider search. All are on r²SCAN+rVV10's lattice. In the DFT code each final energy had a search for lower electronic states with collinear spins, which doesn't try every magnetic order. There is no spin–orbit, zero-point or thermal term, and no vibrations were calculated. The free atom is in each method's lowest state, which needn't be the real atom's.", "search": "The learned potentials PET-MAD-S v1.6.0 and PET-OMat-S v1.0.0 (with D3) and a third one relaxed 370 random, grown and altered starts, and any that split or came within 4.3 Å of its periodic image was dropped. r²SCAN+rVV10 at 450 eV on a 1×1 k-mesh shifted off Γ began to relax 17 of their low structures, and went on with 5, of which 2 had the full settings. A potential also chose some of the relaxations' steps, but every structure here ends on DFT's own forces (at most 0.06 eV/Å, or 0.08 in the other relaxed methods).", "definitions": "A cluster is heaped if an atom sits on top of others, or stands over 1.2 Å above one and clearly further from the slab, so an upright one counts. Any other is called flat, and can be tilted, puckered or even three-dimensional. Either may be a saddle. One under which a bond of the slab has parted counts apart, as reacted. Reactions, alloying and defects weren't searched for. But for their difference, the energies are of the lower of flat and heaped, and a positive binding is a gain.", "known_errors": "This method missed our own marks against measurements. In r²SCAN+rVV10, dimers' binding on metals had a median error of 47% (0.09 eV; always guessing the measured median gives 34%), too strong in 6 of 14, with the right sign in 10 of 11 changes over 0.1 eV. Lone atoms' binding, nearly all on metals, had a median error of 26% (0.53 eV; always guessing the measured median gives 15%), too strong in 21 of 26, with the right sign in 48 of 62 changes over 0.1 eV. Whether the flat cluster of six is the lower gave the observed wetting in 50 of 59 pairs, and wrongly said 'wets' in 9 and 'does not wet' in 0, while guessing that metals alone are wetted gets 50. No nitride, silica or passivated face was among these. A search of twice the effort from another seed, on 25 random pairs of this sort, ended over 0.1 eV lower for 8 of 129 structures and as much higher for 1 (by at most 1.2 eV, or 11% of that one's binding against free atoms). It found 6 forms that the first hadn't, and missed 3. With a denser mesh (and a metal one layer thicker) or a wider sheet, the binding per atom of 12 clusters of four against free atoms moved by at most 0.09 eV (2%). Heaped less flat moved by at most 0.11 eV (10% of its mean size), but for one case whose new search missed the lowest heap, by 2.0 eV.", "energies_eV": {"heaped less flat, for the whole cluster (positive if flat is lower)": {"r²SCAN+rVV10": 1.12, "PBEsol": 1.14, "rev-vdW-DF2": 0.97}, "binding per atom, against lone adatoms": {"r²SCAN+rVV10": 0.58, "PBEsol": 0.68, "rev-vdW-DF2": 0.59}, "binding of the last atom, against a lone adatom": {"r²SCAN+rVV10": 0.94, "PBEsol": 1.04, "rev-vdW-DF2": 0.77}, "energy per atom over the bulk metal": {"r²SCAN+rVV10": 1.06, "PBEsol": 1.01, "rev-vdW-DF2": 0.87}, "binding per atom, against free atoms": {"r²SCAN+rVV10": 3.08, "PBEsol": 3.07, "rev-vdW-DF2": 2.73}}, "agreement_on_the_sign": {"heaped less flat, for the whole cluster (positive if flat is lower)": "all 3 methods agree", "binding per atom, against lone adatoms": "all 3 methods agree"}, "changes_of_form": ["Of the heaped structures that r²SCAN+rVV10 followed, 4 became flat. So the one that is given may be barely stable, or a saddle."], "structures_in_r²SCAN+rVV10": {"surface_cell_ang": [[10.56, 0.0], [-4.69, 8.77]], "flat": {"shape": "planar", "raised_atoms": 0, "distances_between_neighbours_ang": [2.32, 2.32, 2.54], "each_atom's_nearest_in_the_slab_ang": ["N 1.93", "Al 2.63, Al 2.63", "N 1.93"], "heights_over_the_clean_slab's_highest_atom_but_H_ang": [1.51, 2.17, 1.51], "largest_move_of_a_slab_atom_but_H_ang": 0.23, "bader_charge_e": -0.27, "atoms'_Hirshfeld_moments_muB": [-0.2, -0.2, -0.2], "moment_of_the_cell_muB": -1.0, "highest_filled_and_lowest_empty_level_on_the_mesh_from_the_vacuum_eV": [-3.98, -3.33], "binding_within_the_cluster_lifted_off_and_frozen_eV": 3.91, "binding_of_that_frozen_cluster_to_the_slab_eV": 5.32, "distance_to_its_periodic_image_ang": 8.2, "atoms_from_its_middle_ang": ["Cu 1.41 0.06 -0.22", "Cu -0.57 1.07 0.44", "Cu -0.84 -1.14 -0.22"], "nearest_slab_atoms_ang": ["N -0.50 -2.34 -1.68", "N 2.23 -0.88 -1.68", "Al 0.68 1.94 -1.70", "Al -1.99 0.51 -1.70", "Al 0.55 -1.04 -2.57", "Al -2.20 -2.52 -2.50", "Al 3.32 0.42 -2.50", "N -0.33 0.62 -2.63", "N -3.04 -0.84 -2.56", "N 2.39 2.07 -2.55", "N -2.86 2.09 -1.73", "N -0.14 3.54 -1.73"]}, "heaped": {"shape": "planar", "raised_atoms": 1, "distances_between_neighbours_ang": [2.29, 2.29, 2.32], "each_atom's_nearest_in_the_slab_ang": ["N 1.89", "N 1.88", "N 4.10"], "heights_over_the_clean_slab's_highest_atom_but_H_ang": [1.79, 1.78, 3.72], "largest_move_of_a_slab_atom_but_H_ang": 0.21, "bader_charge_e": 0.11, "atoms'_Hirshfeld_moments_muB": [0.1, 0.1, 0.1], "moment_of_the_cell_muB": 1.0, "highest_filled_and_lowest_empty_level_on_the_mesh_from_the_vacuum_eV": [-3.71, -3.01], "binding_within_the_cluster_lifted_off_and_frozen_eV": 3.95, "binding_of_that_frozen_cluster_to_the_slab_eV": 4.16, "distance_to_its_periodic_image_ang": 8.6, "atoms_from_its_middle_ang": ["Cu -0.95 -0.68 -0.64", "Cu 1.07 0.45 -0.65", "Cu -0.12 0.23 1.29"], "nearest_slab_atoms_ang": ["N 1.42 0.65 -2.49", "N -1.34 -0.82 -2.48", "Al -0.43 -2.42 -2.45", "Al 2.24 -0.99 -2.47", "Al -0.25 0.45 -3.28", "Al 2.53 1.93 -3.22", "Al -3.01 -1.03 -3.22"]}}, "lone_adatom": {"binding_against_the_free_atom_eV": {"r²SCAN+rVV10": 2.49, "PBEsol": 2.39, "rev-vdW-DF2": 2.14}, "in_r²SCAN+rVV10": {"each_atom's_nearest_in_the_slab_ang": ["N 1.90"], "heights_over_the_clean_slab's_highest_atom_but_H_ang": [1.51], "largest_move_of_a_slab_atom_but_H_ang": 0.24, "bader_charge_e": -0.11, "atoms'_Hirshfeld_moments_muB": [0.5], "moment_of_the_cell_muB": 1.0, "highest_filled_and_lowest_empty_level_on_the_mesh_from_the_vacuum_eV": [-4.67, -3.33]}}, "free_atom's_unpaired_electrons": {"r²SCAN+rVV10": 1.0, "PBEsol": 1.0, "rev-vdW-DF2": 1.0, "HSE06+D3(BJ)": 1.0}, "bulk_metal_cohesive_energy_eV": {"r²SCAN+rVV10": 4.14, "PBEsol": 4.08, "rev-vdW-DF2": 3.6}, "clean_slab_in_r²SCAN+rVV10": {"band_edges_from_the_vacuum_on_a_2x2_mesh_through_Gamma_eV": [-5.83, -2.68]}, "other_runs": "Those of the lone adatom, the clean slab and the other references are in this pair's record of two atoms, and each smaller cluster's in its own.", "run_times": ["relaxations with a learned potential, and not DFT, 4 runs (99 atoms): 1 to 12 s each on one shared H100.", "search for a cluster's structures on the learned potential PET-MAD-S v1.6.0 (99 atoms): 379 s on 8 vCPUs (AMD EPYC).", "search for a cluster's structures on the learned potential PET-OMat-S v1.0.0 (99 atoms): 306 s on 8 vCPUs (AMD EPYC).", "r²SCAN+rVV10 points of a first look at a cluster, in the DFT code, 7 runs (99 atoms): 60 to 81 s each on 8 vCPUs (AMD EPYC).", "r²SCAN+rVV10 points of a first look at a cluster (first steps chosen on PET-MAD-S v1.6.0, corrected to them), in the DFT code, 6 runs (99 atoms): 81 to 110 s each on 8 vCPUs (AMD EPYC).", "r²SCAN+rVV10 points of a first look at a cluster (first steps chosen on PET-OMat-S v1.0.0, corrected to them), in the DFT code, 4 runs (99 atoms): 76 to 108 s each on 8 vCPUs (AMD EPYC).", "r²SCAN+rVV10 points that relax a cluster (first steps chosen on PET-OMat-S v1.0.0, corrected to them), in the DFT code, 3 runs (99 atoms): 60 to 283 s each on 8 vCPUs (AMD EPYC).", "r²SCAN+rVV10 points that relax a cluster, in the DFT code, 2 runs (99 atoms): 520 to 684 s each on 8 vCPUs (AMD EPYC).", "r²SCAN+rVV10 points that relax a cluster, with the search for lower states (first steps chosen on PET-OMat-S v1.0.0, corrected to them), in the DFT code, 2 runs (99 atoms): 185 to 202 s each on 16 vCPUs (AMD EPYC).", "PBEsol points that relax a cluster, with the search for lower states (first steps chosen on PET-OMat-S v1.0.0, corrected to them), in the DFT code, 2 runs (99 atoms): 117 to 150 s each on 16 vCPUs (AMD EPYC, Intel Xeon).", "rev-vdW-DF2 points that relax a cluster, with the search for lower states (first steps chosen on PET-OMat-S v1.0.0, corrected to them), in the DFT code, 2 runs (99 atoms): 148 to 165 s each on 16 vCPUs (AMD EPYC).", "r²SCAN+rVV10 single points of a cluster lifted off its slab, with the search for lower states, in the DFT code, 2 runs (3 atoms): 64 to 134 s each on 8 vCPUs (AMD EPYC)."]}